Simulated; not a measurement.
{"what": "One Ar atom of 50 eV hits bare MgO(100), along the normal, as an ion from a plasma would", "aimed_at": "a point 0.1 Å from the middle of the widest gap between the top atoms", "series": "Other records change one of the energy, the projectile, the angle, the aim and the surface.", "method": "Born–Oppenheimer dynamics on r²SCAN forces from plane-wave PAW DFT in VASP, at a cutoff of 400 eV, with the PAW files Mg_pv, O_GW_new and Ar_GW, the Γ point, Gaussian smearing of 0.08 eV and no dipole correction. Our script moved the atoms by velocity Verlet, with a varying time step. The slab was relaxed in r²SCAN, to forces of 0.03 eV/Å, and starts at rest, with no thermal or zero-point motion. The Ar arrives as a neutral atom with 50 eV far from the surface, and stands for an ion that has been neutralised on its way in. The atoms at the slab's back are on weak springs, with friction and a mass of at least 16 daltons, so that they take up the shock as a deep solid would. Atoms over 4.7 Å to the side of the first contact have a weaker friction, which takes up what would have spread sideways, unless the projectile has touched them or they're off their sites. Spin-polarised states are tried as atoms come loose. They're also tried every 70 steps while a bond is broken. If a trial's state is lower, and the atom or group that gains the moment is loose, that gets the difference back as motion, having been pulled back by too high a state. Otherwise the difference is lost. Whatever comes clear of the slab is taken out of the cell, and its energy is corrected for the rest of its way by calculating it and the slab apart. The run ends 60 fs after the last atom had 1 eV or was on its way out, or at a limit of time or steps. It goes on for up to 510 fs after the hardest collision while a halogen, or a projectile heavier than He, is driven in and most of the energy is potential, since it may then rebound. If a bond has changed, an atom other than H is over 2 Å from its place, or the slab has gained or lost an atom, it's then relaxed with its back held, which is a sudden quench.", "surface": "The slab was cut from the bulk crystal, with 3 planes, of which the lowest is held. Its back is bare and relaxed. For this impact it was thickened by 6.2 Å of its crystal. The cell is Mg₉₆O₉₆, over 141 Å², and 10.5 Å thick. Here only 32 atoms count as its back, and the rest are free.", "known_errors": "This is one trajectory, and no yield or mean. The first collision changes smoothly with the aim and the energy, but what leaves and what damage stays can change wholly with a shift of a few tenths of an Å, as a real surface's vibrations would bring. The surface is undamaged, where one under a plasma is soon disordered. The electrons stay in their ground state, so an ion's neutralisation energy and any heating of the electrons are left out. Along the part of its path that lies no more than 1 Å outside the slab, Lindhard and Scharff's formula puts the projectile's loss to them at 1.8 eV (4% of its energy), which is only a rough guide for so slow an atom, and ignores the slab's gap, which should lessen it. The usual cells' sizes and frictions were tested with the learned potential NEP89 and a ZBL repulsion, on 780 impacts of Ar at 25 to 75 eV on 13 surfaces, against cells of about 800 to 1,500 atoms, which for the amorphous ones were wider but no deeper. The projectile's fate was the same in 97%, and the energy that it kept differed by a mean 0.4% of the impact's. Where either cell lost an atom off its top, both lost as many in about 70%. The counts of broken bonds differed by 28% of their mean. This sort of impact hasn't been checked against measurements.", "doubts": ["Some of these results are doubtful; see the notes after them."], "depths": "Depths count down from the host's top, which is the highest atom of its own elements in the slab at rest, outside any loose molecule, and are negative above that. Bonds are judged by distance.", "first_atoms_near_the_line_of_flight_in_r²SCAN": [{"atom": "O", "depth_Å": 0.0, "off_the_line_by_Å": 1.4, "bonded_to": "5 Mg", "its_shortest_bond_Å": 2.08, "Bader_charge_e": -1.73}, {"atom": "Mg", "depth_Å": 0.04, "off_the_line_by_Å": 1.45, "bonded_to": "5 O", "its_shortest_bond_Å": 2.06, "Bader_charge_e": 1.73}, {"atom": "O", "depth_Å": 0.0, "off_the_line_by_Å": 1.57, "bonded_to": "5 Mg", "its_shortest_bond_Å": 2.08, "Bader_charge_e": -1.73}, {"atom": "Mg", "depth_Å": 0.04, "off_the_line_by_Å": 1.52, "bonded_to": "5 O", "its_shortest_bond_Å": 2.06, "Bader_charge_e": 1.73}], "outcome_in_r²SCAN": "The Ar hasn't left by the end, when it's 0.2 Å above the host's top, with 0.4 eV of kinetic energy. Once relaxed it lies 0.4 Å above the host's top, 2.39 Å from the nearest Mg. Nothing leaves within 525 fs. Once relaxed, atoms of the slab that have moved by over 1 Å: 2 Mg and 1 O (the deepest began level with the host's top). The furthest move is 2.96 Å. Bonds between its remaining atoms that are broken: 6 Mg–O. New ones: none.", "the_trajectory_in_r²SCAN": {"fs": 525, "steps": 201, "the_projectile's_greatest_depth_Å": 2.29, "its_closest_approaches_Å": {"Mg": 1.67, "O": 1.73}, "greatest_kinetic_energy_of_one_of_the_slab's_atoms_eV": {"Mg": {"in_the_trajectory": 6.0, "from_a_head-on_collision_of_two_free_atoms": 47.04}, "O": {"in_the_trajectory": 6.07, "from_a_head-on_collision_of_two_free_atoms": 40.84}}, "where_the_energy_is_at_the_end_eV": {"the_motion_of_all_that_left": 0.0, "the_motion_of_all_that_stayed": 11.05, "potential_energy": 17.83, "taken_up_by_friction": 22.68, "lost_by_the_total's_error": -1.56}, "some_steps": {"columns": ["fs", "the projectile's depth, Å", "its kinetic energy, eV", "its nearest atom, Å", "the slab's kinetic energy, eV", "the potential energy, eV"], "rows": [[0.8, -3.77, 50.05, "O 4.02", 0.0, -0.05], [5.0, -3.12, 50.05, "O 3.42", 0.0, -0.04], [9.2, -2.47, 49.8, "O 2.84", 0.0, 0.23], [13.4, -1.82, 48.02, "O 2.31", 0.02, 2.0], [17.8, -1.18, 40.15, "O 1.88", 0.58, 9.33], [21.8, -0.67, 26.45, "Mg 1.69", 4.75, 18.96], [22.9, -0.54, 22.79, "Mg 1.67", 7.27, 20.1], [30.0, 0.08, 12.3, "Mg 1.89", 21.73, 16.06], [109.2, 1.8, 0.5, "Mg 2.14", 15.54, 33.07], [213.6, 1.12, 2.43, "Mg 2.18", 11.25, 28.14], [360.5, -0.27, 0.05, "Mg 2.37", 12.72, 21.94], [486.5, -0.14, 0.14, "Mg 2.29", 10.13, 19.98]]}}, "the_hardest_collision": {"about": "The step with the greatest force on the projectile, before anything had left. Its potential energy counts from the slab at rest and the projectile far away, and is a single point in each method on r²SCAN's structures.", "fs": 21.8, "depth_Å": -0.67, "nearest_atom": "Mg", "distance_Å": 1.69, "r²SCAN_force_eV_per_Å": 30.3, "the_projectile's_kinetic_energy_eV": 26.45, "potential_energy_eV": {"r²SCAN": 18.96, "r²SCAN+rVV10": 18.77, "PBEsol": 17.95, "RPBE": 19.64}, "the_methods'_spread": "1.69 eV, which is 3% of the impact's energy"}, "afterwards": {"about": "The slab was relaxed in r²SCAN to forces of 0.06 eV/Å, which can leave a few tenths of an eV of strain. The lasting energy is that of this slab over the untouched slab's and the free projectile's. The other methods' are single points on r²SCAN's structures.", "lasting_energy_eV (negative is downhill)": {"r²SCAN": 7.33, "r²SCAN+rVV10": 7.35, "PBEsol": 7.12, "RPBE": 6.38}, "methods_on_its_sign": "they agree", "starting_places_with_no_like_atom_within_1_Å": "2 Mg and 1 O", "the_projectile's_place": "1.25 0.10 0.36", "the_furthest_moves_of_over_1_Å": ["O from 1.40 -0.03 0.00 to 1.76 1.68 2.39", "Mg from -0.09 1.45 -0.04 to 0.29 2.33 1.40", "Mg from 2.87 1.45 -0.04 to 3.13 1.81 1.08"]}, "tests": [{"test": "The whole impact again in PBEsol, on the slab relaxed in that at the same lattice", "outcome": "The Ar is still trapped at the end, and once relaxed lies 3.0 Å beneath the host's top, 2.23 Å from the nearest Mg. Nothing leaves within 284 fs. Once relaxed, atoms of the slab that have moved by over 1 Å: none. The furthest move is 0.76 Å. Bonds between its remaining atoms that are broken: 4 Mg–O. New ones: none.", "the_projectile's_greatest_depth_Å": 3.1, "the_fastest_recoil_eV": 6.01}, {"test": "The whole impact again in RPBE, on the slab relaxed in that at the same lattice", "outcome": "The Ar is reflected, and keeps 0.14 eV (0.3% of its energy). Knocked off the top: Mg₂O₂. Once relaxed, the slab's remaining atoms are within 0.3 Å of their places, and no bond between them is broken or new.", "the_projectile's_greatest_depth_Å": 1.92, "the_fastest_recoil_eV": 6.1}], "starting_structure": {"about": "36 atoms at and beneath the first contact, relaxed in r²SCAN. All places are in Cartesian Å, with x and y from the aim, and z from the host's top. The line of flight crosses x = y = 0 at z = -0.04.", "cell": [[11.866, 0.0, 0.0], [0.0, 11.866, 0.0], [0.0, 0.0, 24.5]], "r²SCAN_gap_on_these_k-points_eV": 4.3, "atoms": ["O 1.40 -0.03 0.00", "O -1.57 -0.03 0.00", "O 1.40 2.94 0.00", "O 1.40 -2.99 0.00", "O -1.57 2.94 0.00", "O -1.57 -2.99 0.00", "O 4.37 -0.03 0.00", "O -4.53 -0.03 0.00", "Mg -0.09 1.45 -0.04", "Mg -0.09 -1.52 -0.04", "Mg 2.87 1.45 -0.04", "Mg 2.87 -1.52 -0.04", "Mg -3.06 1.45 -0.04", "Mg -3.06 -1.52 -0.04", "Mg -0.09 4.42 -0.04", "Mg -0.09 -4.48 -0.04", "Mg 1.39 -0.03 -2.10", "Mg -1.57 -0.03 -2.10", "Mg 1.39 2.93 -2.10", "Mg 1.39 -3.00 -2.10", "Mg -1.57 2.93 -2.10", "Mg -1.57 -3.00 -2.10", "Mg 4.36 -0.03 -2.10", "Mg -4.54 -0.03 -2.10", "O -0.09 1.45 -2.11", "O -0.09 -1.51 -2.11", "O 2.88 1.45 -2.11", "O 2.88 -1.51 -2.11", "O -3.05 1.45 -2.11", "O -3.05 -1.51 -2.11", "O -0.09 4.42 -2.11", "O -0.09 -4.48 -2.11", "O 1.40 -0.03 -4.19", "Mg -0.09 1.45 -4.20", "Mg -0.09 -1.51 -4.20", "O -1.57 -0.03 -4.19"]}, "notes_on_the_results": {"doubts": ["The total energy rose by up to 1.56 eV (3% of the impact's energy)."]}, "run_times": ["r²SCAN relaxation in VASP (192 atoms): 1,976 s on 32 vCPUs (AMD EPYC).", "single points of a free atom or molecule in VASP, in several spin states (r²SCAN) (1 atoms): 32 s on 16 vCPUs (AMD EPYC).", "a leg of a r²SCAN trajectory in VASP, 5 runs (193 atoms): 2,206 to 7,776 s each on 32 vCPUs (AMD EPYC, Intel Xeon).", "single points in VASP (r²SCAN, r²SCAN+rVV10, PBEsol, RPBE), 3 runs (192 to 193 atoms): 692 to 921 s each on 32 vCPUs (AMD EPYC).", "single points of a free atom or molecule in VASP, in several spin states (r²SCAN, r²SCAN+rVV10, PBEsol, RPBE) (1 atoms): 54 s on 16 vCPUs (AMD EPYC).", "r²SCAN relaxation in VASP, after an impact (193 atoms): 4,566 s on 32 vCPUs (AMD EPYC).", "r²SCAN single point in VASP, with Bader's charges by critic2 (192 atoms): 339 s on 32 vCPUs (AMD EPYC).", "PBEsol relaxation in VASP (192 atoms): 1,443 s on 32 vCPUs (AMD EPYC).", "single points of a free atom or molecule in VASP, in several spin states (PBEsol) (1 atoms): 13 s on 16 vCPUs (AMD EPYC).", "a leg of a PBEsol trajectory in VASP, 2 runs (193 atoms): 1,705 to 7,278 s each on 32 vCPUs (AMD EPYC).", "PBEsol relaxation in VASP, after an impact (193 atoms): 1,577 s on 32 vCPUs (AMD EPYC).", "RPBE relaxation in VASP (192 atoms): 1,293 s on 32 vCPUs (AMD EPYC).", "single points of a free atom or molecule in VASP, in several spin states (RPBE), 2 runs (1 to 4 atoms): 24 to 66 s each on 16 vCPUs (AMD EPYC, Intel Xeon).", "a leg of a RPBE trajectory in VASP, 3 runs (193 atoms): 4,537 to 7,293 s each on 32 vCPUs (AMD EPYC, Intel Xeon).", "RPBE relaxation in VASP, after an impact (188 atoms): 729 s on 32 vCPUs (AMD EPYC)."]}